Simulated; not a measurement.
{"material": "Pa-3 PdAs₂(100) on P6₃mc AlN(10-10)", "family": "metals on semiconductors and insulators", "design": {"substrate": "AlN", "film": "PdAs2", "fit": 1}, "method": "One abrupt interface between two stoichiometric slabs in vacuum, at 0 K, with the film strained to the substrate. Indices are on the axes of each space group's standard setting. Each crystal was relaxed beforehand in r²SCAN+rVV10 in VASP. The learned potential PET-MAD ranked its faces and endings, and with D3 chose the arrangement, and but for magnetic metals and some other magnets set the film's thinning and inner displacements and each slab's far face, which DFT holds as they are. r²SCAN+rVV10 in our DFT code (PAW, 480 eV, dipole correction) relaxed up to 6 Å on each side of the interface, and the same atoms of each slab alone, for up to three pairs of endings. The values are those of the pair with the highest work of separation less the cost of its two cuts, which is the potential's less what the bare slabs gain in DFT. Band edges are those of the unstrained bulk crystals in HSE06, plus any spin–orbit shift from r²SCAN in VASP, lined up by the atoms' potentials in each slab's middle, and followed to the interface along any field there.", "check_against_measurements": {"summary": "The barriers were compared with published measurements on 249 pairs, whatever face was measured and with a pair's two barriers related by its measured gap, and were 0.45 eV off for electrons and 0.53 for holes (root mean square), with the largest misses on wide gaps. Their differences between two substrates under one metal beat predicting none, though for electrons only narrowly without the gaps of over 5 eV, but those between two metals on one substrate didn't: they were 0.44 eV off against 0.38, though 70% of those measured at 0.2 eV or more had the right sign. The works were compared with those of 62 pairs, mostly from liquid drops on ceramics or glass and then raised by 28% (the median by which the solid metals' calculated surface energies exceed their liquids' measured surface tensions), and were 0.76 J/m² too high on average, most of all on nitrides, SiC and diamond, and their differences were worse than predicting none (1.04 against 0.54 J/m²). The dipole is unchecked. Where two metals' barriers were calculated to differ by 0.65 eV or more, the measured difference was typically a third of that, so a ranking of metals is the calculation's, and may not hold in real contacts. The 25 electron barriers that were calculated at 0.6 eV or less, with 1.5 eV or more for holes, were 0.5 eV too low on average. About a fifth of the library was added after this comparison: most of its magnets, ordered alloys and semimetals, every crystal of over 24 atoms, and those with Pr, Nd or a noble gas. Eleven electron barriers with those metals, seven of them Cr's, were then 0.77 eV off, or 0.43 without Cr on BN, which was 2.2 eV too low. Three more were stopped unfinished.", "properties": {"electron barrier": {"bar": "missed, with an error in a change of substrate of 0.63 eV, against a bar of 0.40 and 1.31 for predicting no change", "least_change_taken_as_resolved": "0.65 eV"}, "hole barrier": {"bar": "missed, with an error in a change of substrate of 0.80 eV, against a bar of 0.40 and 1.71 for predicting no change", "least_change_taken_as_resolved": "0.8 eV"}}, "failed": {"a barrier's change between two metals on one substrate": "an error of 0.44 eV, against a bar of 0.40 and 0.38 for predicting no change", "work of separation": "an error in a change of 1.04 J/m², against a bar of 0.45 and 0.54 for predicting no change"}}, "known_limit": "Against measurements of liquid metals on crystals with a gap, this method's works of separation did worse than predicting no change. They are those of ideal, clean faces, and can be many times the measured ones, above all on diamond, SiC and nitrides.", "warnings": ["Nothing tests how far the two crystals would react in time, or whether this interface could be grown. Other faces, endings or oxygen contents can give very different values."], "substrate": {"formula": "AlN", "space_group": "P6_3mc", "lattice_lengths_A": [3.102, 3.102, 4.972], "face": "(10-10)", "cells_in_the_ending": 1, "outer_planes_before_relaxing": "AlN, AlN at 0.9 Å, AlN at 2.7 Å", "on_the_relaxed_bare_face": "each element's outermost atom lies at a depth of 0.0 Å for N and 0.2 Å for Al", "hse06_gap_eV": 5.64, "r2scan_rvv10_gap_without_spin_orbit_coupling_eV": 4.88, "spin_orbit_coupling_included": false, "bare_ionisation_energy_eV": 6.85, "bare_electron_affinity_eV": 1.21}, "film": {"formula": "PdAs2", "space_group": "Pa-3", "lattice_lengths_A": [6.01, 6.01, 6.01], "face": "(100)", "cells_in_the_ending": 1, "outer_planes_before_relaxing": "As₂, Pd₂ at 0.7 Å, As₂ at 1.4 Å", "on_the_relaxed_bare_face": "each element's outermost atom lies at a depth of 0.0 Å for As and 0.8 Å for Pd", "note": "The lattice lengths are the unstrained crystal's, and the bare levels the strained film's.", "bare_work_function_eV": 5.17}, "fit": "3 cells of PdAs₂(100) on 7 of AlN(10-10), with [010] along [1-21-3], in 107.9 Å² and 268 atoms; the film is strained by +2.2% and −2.6% in the plane and +0.4% along its normal", "values": {"electron_barrier_eV": 2.88, "hole_barrier_eV": 2.76, "work_of_separation_J_per_m2": 1.31, "shortest_distance_across_A": 1.93, "interface_dipole_eV": 1.08}, "standard_errors": {}, "definitions": {"electron_barrier_eV": "The substrate's conduction edge less the Fermi level.", "hole_barrier_eV": "The Fermi level less the substrate's valence edge.", "work_of_separation_J_per_m2": "The energy to part the interface into two relaxed slabs, with the film still strained.", "shortest_distance_across_A": "The shortest distance between an atom of the substrate and one of the film.", "interface_dipole_eV": "How far joining raises the film's levels against the substrate's, from where a common vacuum level puts them."}, "search": ["the learned potential PET-MAD, with D3's dispersion, relaxed 32 placings, and has a work of separation of 1.54 J/m² for this one", "AlN ends, before relaxing and in one cell of its face, in AlN, AlN at 0.9 Å, AlN at 2.7 Å", "PdAs₂ ends, before relaxing and in one cell of its face, in As₂, Pd₂ at 0.7 Å, As₂ at 1.4 Å"], "other_endings": [], "bonding": "shortest distance across 1.93 Å (As–N, the film's atom first); contacts within 1.17 times their covalent radii and 0.7 Å of both atoms' shortest: As–N 3.7 per nm² at 1.93–2.04 Å, As–Al 3.7 per nm² at 2.49–2.79 Å, Pd–Al 5.6 per nm² at 2.52–3.00 Å", "structure": {"cell_A": [[3.102, 4.972, 0.0], [-15.508, 9.944, 0.0], [0.0, 0.0, 43.2]], "symbols": "Al N Al N Al N Al N Al N Al N Al N Al N Al N Al N Al N Al N Al N Al N Al N Al N Al N Al N Al N Al N Al N Al N Al N Al N Al N Al N Al N Al N Al N Al N Al N Al N Al N Al N Al N Al N Al N Al N Al N Al N Al N Al N Al N Al N Al N Al N Al N Al N Al N Al N Al N Al N Al N Al N Al N Al N Al N Al N Al N Al N Al N Al N Al N Al N Al N Al N Al N Al N Al N Al N Al N Al N Al N Al N Al N Al N Al N Al N Al N Al N Al N Al N Al N Al N Al N Al N Al N Al N Al N Al N Al N Al N Al N Al N Al N Al N Al N Al N As As Pd Pd As As As As Pd Pd As As As As Pd Pd As As As As Pd Pd As As As As Pd Pd As As As As Pd Pd As As As As Pd Pd As As As As Pd Pd As As As As Pd Pd As As As As Pd Pd As As As As Pd Pd As As As As Pd Pd As As", "substrate_atoms": 196, "positions_from_the_learned_potential_A": [[-12.41, 9.81, 7.21], [-12.41, 8.06, 7.01], [-10.86, 12.45, 7.78], [-10.86, 10.55, 7.84], [-13.96, 9.92, 9.69], [-10.86, 13.01, 9.65], [-12.41, 12.43, 10.53], [-12.41, 10.53, 10.54], [-12.41, 9.94, 12.33], [-12.41, 8.04, 12.33], [-10.86, 12.42, 13.23], [-10.86, 10.52, 13.23], [-13.96, 9.94, 15.02], [-10.86, 13.01, 15.02], [-12.41, 12.42, 15.91], [-12.41, 10.52, 15.91], [-12.41, 9.94, 17.71], [-12.41, 8.04, 17.71], [-10.86, 12.42, 18.6], [-10.86, 10.52, 18.6], [-13.95, 9.95, 20.4], [-10.86, 13.02, 20.4], [-12.39, 12.44, 21.3], [-12.42, 10.55, 21.32], [-12.37, 9.95, 23.11], [-12.37, 8.06, 23.01], [-10.77, 12.35, 23.89], [-10.89, 10.53, 23.98], [-9.31, 9.81, 7.21], [-9.31, 8.06, 7.01], [-10.86, 7.48, 7.78], [-7.76, 10.55, 7.84], [-10.86, 9.92, 9.69], [-10.86, 8.04, 9.65], [-9.31, 12.43, 10.53], [-9.31, 10.53, 10.54], [-9.3, 9.94, 12.33], [-9.3, 8.04, 12.33], [-10.86, 7.45, 13.23], [-7.75, 10.52, 13.23], [-10.86, 9.94, 15.02], [-10.86, 8.04, 15.02], [-9.3, 12.42, 15.91], [-9.3, 10.52, 15.91], [-9.3, 9.94, 17.71], [-9.3, 8.04, 17.71], [-10.86, 7.45, 18.6], [-7.75, 10.52, 18.6], [-10.86, 9.94, 20.4], [-10.85, 8.03, 20.38], [-9.29, 12.4, 21.24], [-9.31, 10.51, 21.31], [-9.33, 9.91, 23.16], [-9.29, 8.01, 23.03], [-10.84, 7.34, 23.83], [-7.77, 10.5, 23.97], [-6.21, 4.84, 7.21], [-3.1, 8.06, 7.01], [-4.65, 7.48, 7.78], [-4.65, 5.58, 7.84], [-4.65, 9.92, 9.69], [-4.65, 8.04, 9.65], [-6.2, 7.46, 10.53], [-6.2, 5.56, 10.54], [-6.2, 4.96, 12.33], [-3.1, 8.04, 12.33], [-4.65, 7.45, 13.23], [-4.65, 5.55, 13.23], [-4.65, 9.94, 15.02], [-4.65, 8.04, 15.02], [-6.2, 7.45, 15.91], [-6.2, 5.55, 15.91], [-6.2, 4.96, 17.71], [-3.1, 8.04, 17.71], [-4.65, 7.45, 18.6], [-4.65, 5.55, 18.6], [-4.66, 9.93, 20.39], [-4.67, 8.04, 20.4], [-6.19, 7.44, 21.3], [-6.2, 5.54, 21.31], [-6.18, 4.9, 23.06], [-3.13, 8.0, 23.04], [-4.58, 7.37, 24.05], [-4.6, 5.46, 24.01], [-6.21, 9.81, 7.21], [-6.2, 8.06, 7.01], [-7.75, 7.48, 7.78], [-7.76, 5.58, 7.84], [-7.76, 9.92, 9.69], [-7.76, 8.04, 9.65], [-9.31, 7.46, 10.53], [-6.2, 10.53, 10.54], [-6.2, 9.94, 12.33], [-6.2, 8.04, 12.33], [-7.75, 7.45, 13.23], [-7.75, 5.55, 13.23], [-7.75, 9.94, 15.02], [-7.75, 8.04, 15.02], [-9.3, 7.45, 15.91], [-6.2, 10.52, 15.91], [-6.2, 9.94, 17.71], [-6.2, 8.04, 17.71], [-7.75, 7.45, 18.6], [-7.75, 5.55, 18.6], [-7.76, 9.92, 20.4], [-7.74, 8.02, 20.41], [-9.3, 7.42, 21.25], [-6.2, 10.48, 21.32], [-6.25, 9.87, 23.13], [-6.17, 7.96, 23.19], [-7.79, 7.39, 23.96], [-7.75, 5.46, 23.97], [-3.1, 4.84, 7.21], [-3.1, 3.09, 7.01], [-1.55, 7.48, 7.78], [-1.55, 5.58, 7.84], [-4.65, 4.95, 9.69], [-4.65, 3.06, 9.65], [-3.1, 7.46, 10.53], [-3.1, 5.56, 10.54], [-3.1, 4.96, 12.33], [-3.1, 3.07, 12.33], [-1.55, 7.45, 13.23], [-1.55, 5.55, 13.23], [-4.65, 4.96, 15.02], [-4.65, 3.07, 15.02], [-3.1, 7.45, 15.91], [-3.1, 5.55, 15.91], [-3.1, 4.96, 17.71], [-3.1, 3.07, 17.71], [-1.55, 7.45, 18.6], [-1.55, 5.55, 18.6], [-4.67, 4.96, 20.36], [-4.67, 3.07, 20.38], [-3.12, 7.43, 21.23], [-3.13, 5.55, 21.22], [-3.08, 4.97, 22.99], [-3.16, 3.09, 23.03], [-1.6, 7.33, 23.87], [-1.56, 5.53, 23.79], [-12.41, 14.78, 7.21], [-12.41, 13.03, 7.01], [1.55, 2.5, 7.78], [-13.96, 10.55, 7.84], [1.55, 4.95, 9.69], [1.55, 3.06, 9.65], [-0.0, 2.49, 10.53], [-0.0, 0.59, 10.54], [-12.41, 14.91, 12.33], [-12.41, 13.01, 12.33], [-13.96, 12.42, 13.23], [-13.96, 10.52, 13.23], [1.55, 4.96, 15.02], [1.55, 3.07, 15.02], [0.0, 2.48, 15.91], [0.0, 0.58, 15.91], [-12.41, 14.91, 17.71], [-12.41, 13.01, 17.71], [-13.96, 12.42, 18.6], [-13.96, 10.52, 18.6], [1.57, 4.98, 20.37], [1.57, 3.08, 20.4], [0.03, 2.51, 21.27], [0.0, 0.61, 21.32], [-0.02, 0.08, 23.12], [-12.36, 13.11, 23.16], [1.59, 2.62, 23.98], [-13.98, 10.67, 23.97], [-0.0, 4.84, 7.21], [-0.0, 3.09, 7.01], [-1.55, 2.5, 7.78], [1.55, 5.58, 7.84], [-1.55, 4.95, 9.69], [-1.55, 3.06, 9.65], [-3.1, 2.49, 10.53], [-0.0, 5.56, 10.54], [-0.0, 4.96, 12.33], [-0.0, 3.07, 12.33], [-1.55, 2.48, 13.23], [1.55, 5.55, 13.23], [-1.55, 4.96, 15.02], [-1.55, 3.07, 15.02], [-3.1, 2.48, 15.91], [0.0, 5.55, 15.91], [-0.0, 4.96, 17.71], [-0.0, 3.07, 17.71], [-1.55, 2.48, 18.6], [1.55, 5.55, 18.6], [-1.55, 4.97, 20.37], [-1.54, 3.08, 20.4], [-3.11, 2.48, 21.23], [0.02, 5.57, 21.23], [-0.01, 5.06, 23.02], [0.07, 3.17, 23.07], [-1.55, 2.72, 23.85], [1.48, 5.77, 23.91], [-5.69, 7.04, 36.18], [-7.49, 9.96, 36.19], [-5.26, 9.33, 35.41], [-9.35, 8.57, 35.42], [-7.73, 6.72, 34.94], [-2.91, 8.63, 34.93], [-4.54, 6.21, 33.18], [-6.28, 9.23, 33.18], [-7.89, 11.07, 32.5], [-6.86, 6.91, 32.5], [-9.16, 7.61, 31.8], [-4.31, 9.57, 31.81], [-5.82, 7.09, 30.23], [-7.59, 10.1, 30.21], [-5.27, 9.42, 29.49], [-9.42, 8.59, 29.55], [-7.81, 6.77, 28.93], [-2.97, 8.71, 28.74], [-4.51, 6.3, 27.16], [-6.28, 9.29, 27.15], [-7.86, 11.06, 26.52], [-6.82, 6.99, 26.65], [-9.11, 7.63, 26.07], [-7.41, 4.78, 25.78], [-0.52, 3.72, 36.18], [-2.32, 6.64, 36.19], [-0.09, 6.02, 35.41], [-4.19, 5.26, 35.42], [-2.56, 3.41, 34.94], [2.26, 5.31, 34.93], [0.63, 2.89, 33.18], [-1.11, 5.92, 33.18], [-2.72, 7.75, 32.5], [-1.69, 3.59, 32.5], [-3.99, 4.29, 31.8], [0.86, 6.25, 31.81], [-0.74, 3.74, 30.11], [-2.43, 6.81, 30.14], [-0.15, 6.07, 29.4], [-4.25, 5.26, 29.47], [-2.69, 3.43, 28.72], [2.17, 5.35, 28.82], [0.62, 2.76, 26.83], [-1.16, 5.85, 26.92], [-2.75, 7.8, 26.28], [-1.71, 3.5, 26.3], [-4.08, 4.43, 25.67], [1.09, 6.03, 25.83], [-10.85, 10.35, 36.18], [-12.66, 13.27, 36.19], [-10.43, 12.65, 35.41], [0.98, 1.94, 35.42], [-12.9, 10.04, 34.94], [-8.08, 11.94, 34.93], [-9.71, 9.52, 33.18], [-11.45, 12.55, 33.18], [2.45, 4.44, 32.5], [-12.03, 10.22, 32.5], [-14.33, 10.92, 31.8], [-9.48, 12.88, 31.81], [-11.04, 10.4, 30.23], [-12.82, 13.4, 30.21], [-10.47, 12.7, 29.55], [0.89, 1.91, 29.44], [-12.99, 10.04, 28.86], [-8.13, 12.01, 28.84], [-9.64, 9.58, 27.26], [-11.45, 12.43, 27.3], [2.5, 4.22, 26.56], [-11.91, 10.14, 26.58], [-14.19, 10.49, 25.88], [-9.51, 12.85, 26.0]], "relaxed_positions_A": [[-12.41, 9.81, 7.21], [-12.41, 8.06, 7.01], [-10.86, 12.45, 7.78], [-10.86, 10.55, 7.84], [-13.96, 9.92, 9.69], [-10.86, 13.01, 9.65], [-12.41, 12.43, 10.53], [-12.41, 10.53, 10.54], [-12.41, 9.94, 12.33], [-12.41, 8.04, 12.33], [-10.86, 12.42, 13.23], [-10.86, 10.52, 13.23], [-13.96, 9.94, 15.02], [-10.86, 13.01, 15.02], [-12.41, 12.42, 15.91], [-12.41, 10.52, 15.91], [-12.41, 9.94, 17.71], [-12.41, 8.04, 17.71], [-10.86, 12.42, 18.6], [-10.86, 10.52, 18.6], [-13.95, 9.95, 20.41], [-10.85, 13.03, 20.4], [-12.39, 12.45, 21.32], [-12.42, 10.56, 21.32], [-12.38, 9.96, 23.14], [-12.35, 8.07, 23.02], [-10.76, 12.35, 23.92], [-10.87, 10.54, 23.95], [-9.31, 9.81, 7.21], [-9.31, 8.06, 7.01], [-10.86, 7.48, 7.78], [-7.76, 10.55, 7.84], [-10.86, 9.92, 9.69], [-10.86, 8.04, 9.65], [-9.31, 12.43, 10.53], [-9.31, 10.53, 10.54], [-9.3, 9.94, 12.33], [-9.3, 8.04, 12.33], [-10.86, 7.45, 13.23], [-7.75, 10.52, 13.23], [-10.86, 9.94, 15.02], [-10.86, 8.04, 15.02], [-9.3, 12.42, 15.91], [-9.3, 10.52, 15.91], [-9.3, 9.94, 17.71], [-9.3, 8.04, 17.71], [-10.86, 7.45, 18.6], [-7.75, 10.52, 18.6], [-10.86, 9.94, 20.42], [-10.84, 8.04, 20.38], [-9.29, 12.41, 21.26], [-9.3, 10.52, 21.3], [-9.32, 9.92, 23.16], [-9.27, 8.02, 23.02], [-10.81, 7.36, 23.86], [-7.76, 10.51, 23.96], [-6.21, 4.84, 7.21], [-3.1, 8.06, 7.01], [-4.65, 7.48, 7.78], [-4.65, 5.58, 7.84], [-4.65, 9.92, 9.69], [-4.65, 8.04, 9.65], [-6.2, 7.46, 10.53], [-6.2, 5.56, 10.54], [-6.2, 4.96, 12.33], [-3.1, 8.04, 12.33], [-4.65, 7.45, 13.23], [-4.65, 5.55, 13.23], [-4.65, 9.94, 15.02], [-4.65, 8.04, 15.02], [-6.2, 7.45, 15.91], [-6.2, 5.55, 15.91], [-6.2, 4.96, 17.71], [-3.1, 8.04, 17.71], [-4.65, 7.45, 18.6], [-4.65, 5.55, 18.6], [-4.65, 9.93, 20.41], [-4.66, 8.03, 20.39], [-6.19, 7.44, 21.33], [-6.19, 5.54, 21.32], [-6.17, 4.89, 23.09], [-3.14, 8.0, 23.03], [-4.57, 7.36, 24.08], [-4.6, 5.46, 24.03], [-6.21, 9.81, 7.21], [-6.2, 8.06, 7.01], [-7.75, 7.48, 7.78], [-7.76, 5.58, 7.84], [-7.76, 9.92, 9.69], [-7.76, 8.04, 9.65], [-9.31, 7.46, 10.53], [-6.2, 10.53, 10.54], [-6.2, 9.94, 12.33], [-6.2, 8.04, 12.33], [-7.75, 7.45, 13.23], [-7.75, 5.55, 13.23], [-7.75, 9.94, 15.02], [-7.75, 8.04, 15.02], [-9.3, 7.45, 15.91], [-6.2, 10.52, 15.91], [-6.2, 9.94, 17.71], [-6.2, 8.04, 17.71], [-7.75, 7.45, 18.6], [-7.75, 5.55, 18.6], [-7.76, 9.92, 20.41], [-7.73, 8.02, 20.4], [-9.3, 7.42, 21.26], [-6.19, 10.48, 21.33], [-6.24, 9.87, 23.16], [-6.16, 7.96, 23.2], [-7.78, 7.39, 24.0], [-7.73, 5.46, 23.99], [-3.1, 4.84, 7.21], [-3.1, 3.09, 7.01], [-1.55, 7.48, 7.78], [-1.55, 5.58, 7.84], [-4.65, 4.95, 9.69], [-4.65, 3.06, 9.65], [-3.1, 7.46, 10.53], [-3.1, 5.56, 10.54], [-3.1, 4.96, 12.33], [-3.1, 3.07, 12.33], [-1.55, 7.45, 13.23], [-1.55, 5.55, 13.23], [-4.65, 4.96, 15.02], [-4.65, 3.07, 15.02], [-3.1, 7.45, 15.91], [-3.1, 5.55, 15.91], [-3.1, 4.96, 17.71], [-3.1, 3.07, 17.71], [-1.55, 7.45, 18.6], [-1.55, 5.55, 18.6], [-4.67, 4.96, 20.37], [-4.66, 3.07, 20.37], [-3.11, 7.43, 21.25], [-3.12, 5.55, 21.22], [-3.08, 4.97, 23.0], [-3.16, 3.1, 23.03], [-1.6, 7.33, 23.9], [-1.55, 5.54, 23.76], [-12.41, 14.78, 7.21], [-12.41, 13.03, 7.01], [1.55, 2.5, 7.78], [-13.96, 10.55, 7.84], [1.55, 4.95, 9.69], [1.55, 3.06, 9.65], [-0.0, 2.49, 10.53], [-0.0, 0.59, 10.54], [-12.41, 14.91, 12.33], [-12.41, 13.01, 12.33], [-13.96, 12.42, 13.23], [-13.96, 10.52, 13.23], [1.55, 4.96, 15.02], [1.55, 3.07, 15.02], [0.0, 2.48, 15.91], [0.0, 0.58, 15.91], [-12.41, 14.91, 17.71], [-12.41, 13.01, 17.71], [-13.96, 12.42, 18.6], [-13.96, 10.52, 18.6], [1.58, 4.98, 20.39], [1.58, 3.09, 20.4], [0.03, 2.52, 21.3], [0.01, 0.62, 21.33], [-0.01, 0.1, 23.15], [-12.34, 13.12, 23.14], [1.62, 2.67, 24.05], [-13.97, 10.7, 24.02], [-0.0, 4.84, 7.21], [-0.0, 3.09, 7.01], [-1.55, 2.5, 7.78], [1.55, 5.58, 7.84], [-1.55, 4.95, 9.69], [-1.55, 3.06, 9.65], [-3.1, 2.49, 10.53], [-0.0, 5.56, 10.54], [0.0, 4.96, 12.33], [0.0, 3.07, 12.33], [-1.55, 2.48, 13.23], [1.55, 5.55, 13.23], [-1.55, 4.96, 15.02], [-1.55, 3.07, 15.02], [-3.1, 2.48, 15.91], [0.0, 5.55, 15.91], [0.0, 4.96, 17.71], [0.0, 3.07, 17.71], [-1.55, 2.48, 18.6], [1.55, 5.55, 18.6], [-1.54, 4.97, 20.38], [-1.53, 3.08, 20.4], [-3.11, 2.48, 21.25], [0.03, 5.58, 21.22], [0.01, 5.07, 23.02], [0.09, 3.18, 23.08], [-1.54, 2.77, 23.89], [1.49, 5.82, 23.91], [-5.74, 7.01, 36.21], [-7.54, 9.93, 36.22], [-5.32, 9.3, 35.44], [-9.41, 8.55, 35.45], [-7.79, 6.69, 34.96], [-2.97, 8.6, 34.96], [-4.6, 6.18, 33.21], [-6.34, 9.21, 33.2], [-7.94, 11.04, 32.53], [-6.91, 6.88, 32.53], [-9.22, 7.58, 31.83], [-4.37, 9.54, 31.84], [-5.9, 7.08, 30.25], [-7.65, 10.09, 30.24], [-5.34, 9.4, 29.53], [-9.49, 8.59, 29.59], [-7.88, 6.76, 28.96], [-3.03, 8.7, 28.78], [-4.53, 6.27, 27.18], [-6.3, 9.28, 27.18], [-7.92, 11.05, 26.57], [-6.84, 6.98, 26.67], [-9.15, 7.6, 26.09], [-7.42, 4.77, 25.82], [-0.57, 3.69, 36.21], [-2.38, 6.62, 36.22], [-0.15, 5.99, 35.44], [-4.24, 5.23, 35.45], [-2.62, 3.38, 34.96], [2.2, 5.28, 34.96], [0.57, 2.87, 33.21], [-1.17, 5.89, 33.2], [-2.77, 7.72, 32.53], [-1.74, 3.57, 32.53], [-4.05, 4.26, 31.83], [0.8, 6.23, 31.84], [-0.82, 3.71, 30.14], [-2.49, 6.81, 30.18], [-0.23, 6.04, 29.45], [-4.31, 5.25, 29.53], [-2.78, 3.4, 28.77], [2.09, 5.32, 28.81], [0.54, 2.68, 26.88], [-1.21, 5.81, 26.94], [-2.77, 7.77, 26.29], [-1.76, 3.44, 26.31], [-4.09, 4.41, 25.7], [1.06, 5.98, 25.83], [-10.91, 10.32, 36.21], [-12.71, 13.25, 36.22], [-10.49, 12.62, 35.44], [0.93, 1.92, 35.45], [-12.96, 10.01, 34.96], [-8.14, 11.91, 34.96], [-9.76, 9.5, 33.21], [-11.51, 12.52, 33.2], [2.4, 4.41, 32.53], [-12.08, 10.2, 32.53], [-14.39, 10.89, 31.83], [-9.54, 12.86, 31.84], [-11.12, 10.37, 30.27], [-12.9, 13.39, 30.24], [-10.57, 12.67, 29.59], [0.81, 1.9, 29.47], [-13.07, 10.02, 28.94], [-8.22, 12.0, 28.88], [-9.7, 9.54, 27.31], [-11.53, 12.38, 27.35], [2.41, 4.12, 26.51], [-11.99, 10.11, 26.67], [-14.25, 10.43, 25.91], [-9.58, 12.82, 26.06]], "largest_force_eV_per_A": 0.053}, "run_times": ["structure search with the learned potential PET-MAD and D3 (268 atoms): 583 s on 16 vCPUs (AMD EPYC).", "r²SCAN+rVV10 potentials and edges of a bulk crystal in our DFT code (4 atoms): 4 s on 16 vCPUs (AMD EPYC).", "HSE06 band edges of a bulk crystal in our DFT code (4 atoms): 8 s on 16 vCPUs (Intel Xeon).", "r²SCAN+rVV10 relaxation of a slab in our DFT code, 3 runs (72 to 268 atoms): 160 to 1,659 s each on 16 vCPUs (AMD EPYC).", "r²SCAN+rVV10 single point of a slab in our DFT code, 3 runs (72 to 268 atoms): 91 to 853 s each on 16 vCPUs (AMD EPYC)."]}